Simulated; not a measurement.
{"series": "Thermal ALD from Ni(CH2CHCH2)2 and AlH(CH3)2", "what_changes": "the film or its face", "about": "These values are gathered from the members' own records, and the series may have further members that aren't given here. A pair of members is compared in the methods that have both. The methods disagree on it if two put it in opposite orders, each by more than any stated margin, and it's otherwise too close to tell if one is within that margin. Signs are counted likewise. A percentage is null where the mean size is within the margin. Agreement between methods doesn't show that they're right.", "quantities": [{"quantity": "the lowest temperature at which the film grows, limited or not, in K", "methods_and_checks": ["Our own mean-field simulations of thermal ALD on one face of the film, every 25 °C from 50 to 650 °C, with rate constants from plane-wave DFT: rev-vdW-DF2's structures and vibrations, and each functional's single points. Doses are 10 Pa of the precursor for 2 s and 100 Pa of each co-reactant for 10 s. optB88-vdW is close kin to rev-vdW-DF2, and RPBE has no dispersion, which can give a molecule a false barrier to landing. The model has only the film's own surface and buries free carbon only where a quantity says so, so it can miss the decomposition that ends a real window. It assumes that by-products never return, so that an uphill cycle can run, that a dose of Si or B limits itself, and that just one layer of a compound film can react in a cycle, and mixes freely. It also assumes that H and a co-reactant's own species don't crowd the precursor's, though in DFT's layers they do. Many windows rest on that, so a note gives rev-vdW-DF2's value with shared crowding where it differs. Each cycle has its own list of steps, whose choice can change a carbon-bearing precursor's growth hundreds of times, and decide whether there is any. A full layer can jam, since a step's products need their whole size in it, which can give a false lack of growth. Growth can be very sensitive to those sizes: making one residue 7% smaller cut one cycle's a hundredfold, and giving fragments that differ only in H their own sizes, in place of one, moved some onsets by over 200 K, in several functionals alike. Growth counts as the film's where it's near its composition, the precursor doesn't go on depositing with its residues, and no one foreign solid stays favoured, with over one atom a nm² of its foreign elements on the face, through all the doses (in unlimited growth, the precursor's) of the last cycle, or of most of the last ones where they swing. One usually is after some dose, so a real film may be impure. Growth doesn't count as self-limited where a longer dose of the precursor, or of a co-reactant with Al or Zn, was found to raise the deposit steeply, to several layers. All four functionals put every checked deposition from a halide, a carbonyl or RuO4 too far uphill, by about half of its enthalpy's mean size, so a lack of growth, or etching, may be false even where they agree. This model missed our pass mark against published processes (70% of each outcome right, and temperatures within 50 K, better than guessing their median and 75% in order). So did an earlier version, whose cases guided its changes. It ran at its own doses, on flat faces, and is fitted to no case, but wasn't built blind to any. Growth counted, self-limited or not, at any temperature that the paper tried, unless one foreign solid stayed favoured. The figures are rev-vdW-DF2's. Its new cases are too few for a pass. Of 6 processes that grew the metal, it grew it in 3, but all of those are just old cases with one more dose. In 6 that grew an oxide or a nitride, it grew no metal, but nothing else either. For 7 precursors, its temperatures of decomposition were a mean 219 K from the published ones (42% of the absolute temperature; +162 K with its sign), or 120 K (23%; +40 K) if their carbon can become graphite, against 85 K for guessing their median. Many of the published ones are only upper bounds, and one is disputed. On the old cases, which are no test of the changes, it grew the metal in 19 of the 24 that did (RPBE in 4, and rev-vdW-DF2 in 2 if every adsorbate crowds every other), and wrongly in 3 of the 11 that didn't. It was off by 78 K (16%; +58 K) in 18 lowest reported temperatures of growth, against 47 K for guessing, and by 267 K (50%; +255 K) in 8 of decomposition, or 126 K (24%; +37 K) with graphite, against 86 K. Temperatures outside 50 to 650 °C count as those ends, and without graphite 9 of the 15 precursors didn't decompose below 650 °C. Most of the processes that grew the metal burn the ligands of Ru, Rh or Ir, and none confirms the model's growth from a chloride, or of a silicide or an aluminide. The model also missed our pass mark on published processes for Co, Cu, Ni, Pt, W and four nitrides, with no silicide or aluminide among them. They were listed beforehand, but the model was then changed after runs on closely related cycles, and a few weren't calculated. In rev-vdW-DF2 it grew the metal in 13 of 15 that did (7 if every adsorbate crowds every other, and 4 in RPBE), though two of those were only a Cu precursor's own decomposition. The count stayed at 13 until more of nitrogen's steps were added, which made it 14, but that came after these results had been seen, so the gain is no test. It grew the metal in just 2 of 12 more that had been set aside as poorer tests. It grew a conducting nitride in 2 of 10 that did, and only from 450 °C. Of 28 that gave an oxide, another nitride or nothing, it wrongly grew the conductor in 11 (4 with that crowding), and nothing in 14. With O₂ or O₃ as the only co-reactant, all 12 processes of Co, Cu, Ni and W really gave oxides, but it gave the metal in 7. It was off by a mean 122 K (23% of the absolute temperature; +89 K with its sign) in 11 lowest reported temperatures of growth, most of all on the nitrides, against 79 K for guessing their median. In 11 temperatures of decomposition, many only bounds and none on Cu or Ni, it was off by 264 K (51%; +264 K), or 135 K (26%; +84 K) with graphite, against 66 K. Those figures count as 650 °C the 2 that didn't grow below that, and the 7 that didn't decompose (1 with graphite)."], "members": [{"member": "NiAl(100)", "note": "None up to 923 K in rev-vdW-DF2, optB88-vdW and RPBE. With shared crowding, 323 K. Any metal from the precursor by itself grows at this compound face's rates, though it would soon cover the face, so such growth may be false. The precursor's carbon has no sink in the model's main runs, so any that stays shuts the face, and limits the growth by assumption. A lack of deposition by the precursor alone, or a window's upper end, is therefore no sign that it's stable. In the other limit, if its carbon can also become graphite with no barrier, which may be too easy, the precursor alone first goes on depositing at 575 °C in rev-vdW-DF2. Only bare C atoms and chains become graphite, so any other fragments can jam the face, and delay that by over 100 K. Near or below the simulated amounts of C*, DFT's layers rebuild the face or react, so their saturation is unsure, and a real face may go on reacting.", "r²SCAN+rVV10": 348.0}, {"member": "NiAl(110)", "note": "None up to 923 K in rev-vdW-DF2, r²SCAN+rVV10, optB88-vdW and RPBE. Any metal from the precursor by itself grows at this compound face's rates, though it would soon cover the face, so such growth may be false. The precursor's carbon has no sink in the model's main runs, so any that stays shuts the face, and limits the growth by assumption. A lack of deposition by the precursor alone, or a window's upper end, is therefore no sign that it's stable. In the other limit, if its carbon can also become graphite with no barrier, which may be too easy, the precursor alone first goes on depositing at 150 °C in rev-vdW-DF2. Only bare C atoms and chains become graphite, so any other fragments can jam the face, and delay that by over 100 K. Near or below the simulated amounts of Al(CH3)*, DFT's layers rebuild the face or react, so their saturation is unsure, and a real face may go on reacting."}, {"member": "Ni₂Al₃(10-11)", "note": "None up to 923 K in rev-vdW-DF2, r²SCAN+rVV10 and RPBE. Perhaps lower in optB88-vdW. Any metal from the precursor by itself grows at this compound face's rates, though it would soon cover the face, so such growth may be false. As the precursor lands, a ligand already lets go of much of its hold on the metal, so its binding includes that, and its first barriers aren't those of the whole molecule. Whether a search finds such a form is partly chance, and can make similar precursors' binding differ by over 2 eV. The precursor's carbon has no sink in the model's main runs, so any that stays shuts the face, and limits the growth by assumption. A lack of deposition by the precursor alone, or a window's upper end, is therefore no sign that it's stable. In the other limit, if its carbon can also become graphite with no barrier, which may be too easy, the precursor alone first goes on depositing at 375 °C in rev-vdW-DF2. Only bare C atoms and chains become graphite, so any other fragments can jam the face, and delay that by over 100 K. In rev-vdW-DF2 at 75 °C a dose converts or removes nearly all of the main solid in the one layer within reach, so with a deeper reach it might go on.", "optB88-vdW": 323.0}]}, {"quantity": "the lowest temperature at which the precursor by itself goes on depositing its metal, or a carbide, nitride, oxide or phosphide of it, in K", "methods_and_checks": ["Our own mean-field simulations of thermal ALD on one face of the film, every 25 °C from 50 to 650 °C, with rate constants from plane-wave DFT: rev-vdW-DF2's structures and vibrations, and each functional's single points. Doses are 10 Pa of the precursor for 2 s and 100 Pa of each co-reactant for 10 s. optB88-vdW is close kin to rev-vdW-DF2, and RPBE has no dispersion, which can give a molecule a false barrier to landing. The model has only the film's own surface and buries free carbon only where a quantity says so, so it can miss the decomposition that ends a real window. It assumes that by-products never return, so that an uphill cycle can run, that a dose of Si or B limits itself, and that just one layer of a compound film can react in a cycle, and mixes freely. It also assumes that H and a co-reactant's own species don't crowd the precursor's, though in DFT's layers they do. Many windows rest on that, so a note gives rev-vdW-DF2's value with shared crowding where it differs. Each cycle has its own list of steps, whose choice can change a carbon-bearing precursor's growth hundreds of times, and decide whether there is any. A full layer can jam, since a step's products need their whole size in it, which can give a false lack of growth. Growth can be very sensitive to those sizes: making one residue 7% smaller cut one cycle's a hundredfold, and giving fragments that differ only in H their own sizes, in place of one, moved some onsets by over 200 K, in several functionals alike. Growth counts as the film's where it's near its composition, the precursor doesn't go on depositing with its residues, and no one foreign solid stays favoured, with over one atom a nm² of its foreign elements on the face, through all the doses (in unlimited growth, the precursor's) of the last cycle, or of most of the last ones where they swing. One usually is after some dose, so a real film may be impure. Growth doesn't count as self-limited where a longer dose of the precursor, or of a co-reactant with Al or Zn, was found to raise the deposit steeply, to several layers. All four functionals put every checked deposition from a halide, a carbonyl or RuO4 too far uphill, by about half of its enthalpy's mean size, so a lack of growth, or etching, may be false even where they agree. This model missed our pass mark against published processes (70% of each outcome right, and temperatures within 50 K, better than guessing their median and 75% in order). So did an earlier version, whose cases guided its changes. It ran at its own doses, on flat faces, and is fitted to no case, but wasn't built blind to any. Growth counted, self-limited or not, at any temperature that the paper tried, unless one foreign solid stayed favoured. The figures are rev-vdW-DF2's. Its new cases are too few for a pass. Of 6 processes that grew the metal, it grew it in 3, but all of those are just old cases with one more dose. In 6 that grew an oxide or a nitride, it grew no metal, but nothing else either. For 7 precursors, its temperatures of decomposition were a mean 219 K from the published ones (42% of the absolute temperature; +162 K with its sign), or 120 K (23%; +40 K) if their carbon can become graphite, against 85 K for guessing their median. Many of the published ones are only upper bounds, and one is disputed. On the old cases, which are no test of the changes, it grew the metal in 19 of the 24 that did (RPBE in 4, and rev-vdW-DF2 in 2 if every adsorbate crowds every other), and wrongly in 3 of the 11 that didn't. It was off by 78 K (16%; +58 K) in 18 lowest reported temperatures of growth, against 47 K for guessing, and by 267 K (50%; +255 K) in 8 of decomposition, or 126 K (24%; +37 K) with graphite, against 86 K. Temperatures outside 50 to 650 °C count as those ends, and without graphite 9 of the 15 precursors didn't decompose below 650 °C. Most of the processes that grew the metal burn the ligands of Ru, Rh or Ir, and none confirms the model's growth from a chloride, or of a silicide or an aluminide. The model also missed our pass mark on published processes for Co, Cu, Ni, Pt, W and four nitrides, with no silicide or aluminide among them. They were listed beforehand, but the model was then changed after runs on closely related cycles, and a few weren't calculated. In rev-vdW-DF2 it grew the metal in 13 of 15 that did (7 if every adsorbate crowds every other, and 4 in RPBE), though two of those were only a Cu precursor's own decomposition. The count stayed at 13 until more of nitrogen's steps were added, which made it 14, but that came after these results had been seen, so the gain is no test. It grew the metal in just 2 of 12 more that had been set aside as poorer tests. It grew a conducting nitride in 2 of 10 that did, and only from 450 °C. Of 28 that gave an oxide, another nitride or nothing, it wrongly grew the conductor in 11 (4 with that crowding), and nothing in 14. With O₂ or O₃ as the only co-reactant, all 12 processes of Co, Cu, Ni and W really gave oxides, but it gave the metal in 7. It was off by a mean 122 K (23% of the absolute temperature; +89 K with its sign) in 11 lowest reported temperatures of growth, most of all on the nitrides, against 79 K for guessing their median. In 11 temperatures of decomposition, many only bounds and none on Cu or Ni, it was off by 264 K (51%; +264 K), or 135 K (26%; +84 K) with graphite, against 66 K. Those figures count as 650 °C the 2 that didn't grow below that, and the 7 that didn't decompose (1 with graphite)."], "members": [{"member": "NiAl(100)", "note": "With shared crowding, 823 K. Any metal from the precursor by itself grows at this compound face's rates, though it would soon cover the face, so such growth may be false. The precursor's carbon has no sink in the model's main runs, so any that stays shuts the face, and limits the growth by assumption. A lack of deposition by the precursor alone, or a window's upper end, is therefore no sign that it's stable. In the other limit, if its carbon can also become graphite with no barrier, which may be too easy, the precursor alone first goes on depositing at 575 °C in rev-vdW-DF2. Only bare C atoms and chains become graphite, so any other fragments can jam the face, and delay that by over 100 K. Near or below the simulated amounts of C*, DFT's layers rebuild the face or react, so their saturation is unsure, and a real face may go on reacting.", "rev-vdW-DF2": 848.0, "r²SCAN+rVV10": 923.0, "optB88-vdW": 848.0, "RPBE": 873.0}, {"member": "NiAl(110)", "note": "No temperature can be given in r²SCAN+rVV10 and RPBE. With shared crowding, 498 K. Any metal from the precursor by itself grows at this compound face's rates, though it would soon cover the face, so such growth may be false. The precursor's carbon has no sink in the model's main runs, so any that stays shuts the face, and limits the growth by assumption. A lack of deposition by the precursor alone, or a window's upper end, is therefore no sign that it's stable. In the other limit, if its carbon can also become graphite with no barrier, which may be too easy, the precursor alone first goes on depositing at 150 °C in rev-vdW-DF2. Only bare C atoms and chains become graphite, so any other fragments can jam the face, and delay that by over 100 K.", "rev-vdW-DF2": 548.0, "optB88-vdW": 548.0}, {"member": "Ni₂Al₃(10-11)", "note": "With shared crowding, 648 K. Any metal from the precursor by itself grows at this compound face's rates, though it would soon cover the face, so such growth may be false. As the precursor lands, a ligand already lets go of much of its hold on the metal, so its binding includes that, and its first barriers aren't those of the whole molecule. Whether a search finds such a form is partly chance, and can make similar precursors' binding differ by over 2 eV. The precursor's carbon has no sink in the model's main runs, so any that stays shuts the face, and limits the growth by assumption. A lack of deposition by the precursor alone, or a window's upper end, is therefore no sign that it's stable. In the other limit, if its carbon can also become graphite with no barrier, which may be too easy, the precursor alone first goes on depositing at 375 °C in rev-vdW-DF2. Only bare C atoms and chains become graphite, so any other fragments can jam the face, and delay that by over 100 K.", "rev-vdW-DF2": 773.0, "r²SCAN+rVV10": 823.0, "optB88-vdW": 798.0, "RPBE": 748.0}], "agreement": {"margin": 25.0, "all methods but RPBE": {"on_each_member's_sign": {"agree": 3, "disagree": 0}, "on_each_pair's_order": {"agree": 3, "disagree": 0}}, "all methods": {"on_each_member's_sign": {"agree": 3, "disagree": 0}, "on_each_pair's_order": {"agree": 3, "disagree": 0}}, "optB88-vdW against rev-vdW-DF2": {"on_each_member's_sign": {"agree": 3, "disagree": 0}, "on_each_pair's_order": {"agree": 3, "disagree": 0}, "mean_difference": 8.33, "mean_absolute_difference_as_percent_of_the_mean_size": 1.2, "mean_absolute_difference_in_changes_between_members_as_percent_of_their_mean_size": 8.3}, "r²SCAN+rVV10 against rev-vdW-DF2": {"on_each_member's_sign": {"agree": 2, "disagree": 0}, "on_each_pair's_order": {"agree": 1, "disagree": 0}, "mean_difference": 62.5, "mean_absolute_difference_as_percent_of_the_mean_size": 7.7, "mean_absolute_difference_in_changes_between_members_as_percent_of_their_mean_size": 33.3}, "RPBE against rev-vdW-DF2": {"on_each_member's_sign": {"agree": 2, "disagree": 0}, "on_each_pair's_order": {"agree": 1, "disagree": 0}, "mean_difference": 0.0, "mean_absolute_difference_as_percent_of_the_mean_size": 3.1, "mean_absolute_difference_in_changes_between_members_as_percent_of_their_mean_size": 66.7}}}, {"quantity": "the lowest temperature at which one dose of the precursor by itself leaves a C atom a nm² in broken ligands, in K", "methods_and_checks": ["Our own mean-field simulations of thermal ALD on one face of the film, every 25 °C from 50 to 650 °C, with rate constants from plane-wave DFT: rev-vdW-DF2's structures and vibrations, and each functional's single points. Doses are 10 Pa of the precursor for 2 s and 100 Pa of each co-reactant for 10 s. optB88-vdW is close kin to rev-vdW-DF2, and RPBE has no dispersion, which can give a molecule a false barrier to landing. The model has only the film's own surface and buries free carbon only where a quantity says so, so it can miss the decomposition that ends a real window. It assumes that by-products never return, so that an uphill cycle can run, that a dose of Si or B limits itself, and that just one layer of a compound film can react in a cycle, and mixes freely. It also assumes that H and a co-reactant's own species don't crowd the precursor's, though in DFT's layers they do. Many windows rest on that, so a note gives rev-vdW-DF2's value with shared crowding where it differs. Each cycle has its own list of steps, whose choice can change a carbon-bearing precursor's growth hundreds of times, and decide whether there is any. A full layer can jam, since a step's products need their whole size in it, which can give a false lack of growth. Growth can be very sensitive to those sizes: making one residue 7% smaller cut one cycle's a hundredfold, and giving fragments that differ only in H their own sizes, in place of one, moved some onsets by over 200 K, in several functionals alike. Growth counts as the film's where it's near its composition, the precursor doesn't go on depositing with its residues, and no one foreign solid stays favoured, with over one atom a nm² of its foreign elements on the face, through all the doses (in unlimited growth, the precursor's) of the last cycle, or of most of the last ones where they swing. One usually is after some dose, so a real film may be impure. Growth doesn't count as self-limited where a longer dose of the precursor, or of a co-reactant with Al or Zn, was found to raise the deposit steeply, to several layers. All four functionals put every checked deposition from a halide, a carbonyl or RuO4 too far uphill, by about half of its enthalpy's mean size, so a lack of growth, or etching, may be false even where they agree. This model missed our pass mark against published processes (70% of each outcome right, and temperatures within 50 K, better than guessing their median and 75% in order). So did an earlier version, whose cases guided its changes. It ran at its own doses, on flat faces, and is fitted to no case, but wasn't built blind to any. Growth counted, self-limited or not, at any temperature that the paper tried, unless one foreign solid stayed favoured. The figures are rev-vdW-DF2's. Its new cases are too few for a pass. Of 6 processes that grew the metal, it grew it in 3, but all of those are just old cases with one more dose. In 6 that grew an oxide or a nitride, it grew no metal, but nothing else either. For 7 precursors, its temperatures of decomposition were a mean 219 K from the published ones (42% of the absolute temperature; +162 K with its sign), or 120 K (23%; +40 K) if their carbon can become graphite, against 85 K for guessing their median. Many of the published ones are only upper bounds, and one is disputed. On the old cases, which are no test of the changes, it grew the metal in 19 of the 24 that did (RPBE in 4, and rev-vdW-DF2 in 2 if every adsorbate crowds every other), and wrongly in 3 of the 11 that didn't. It was off by 78 K (16%; +58 K) in 18 lowest reported temperatures of growth, against 47 K for guessing, and by 267 K (50%; +255 K) in 8 of decomposition, or 126 K (24%; +37 K) with graphite, against 86 K. Temperatures outside 50 to 650 °C count as those ends, and without graphite 9 of the 15 precursors didn't decompose below 650 °C. Most of the processes that grew the metal burn the ligands of Ru, Rh or Ir, and none confirms the model's growth from a chloride, or of a silicide or an aluminide. The model also missed our pass mark on published processes for Co, Cu, Ni, Pt, W and four nitrides, with no silicide or aluminide among them. They were listed beforehand, but the model was then changed after runs on closely related cycles, and a few weren't calculated. In rev-vdW-DF2 it grew the metal in 13 of 15 that did (7 if every adsorbate crowds every other, and 4 in RPBE), though two of those were only a Cu precursor's own decomposition. The count stayed at 13 until more of nitrogen's steps were added, which made it 14, but that came after these results had been seen, so the gain is no test. It grew the metal in just 2 of 12 more that had been set aside as poorer tests. It grew a conducting nitride in 2 of 10 that did, and only from 450 °C. Of 28 that gave an oxide, another nitride or nothing, it wrongly grew the conductor in 11 (4 with that crowding), and nothing in 14. With O₂ or O₃ as the only co-reactant, all 12 processes of Co, Cu, Ni and W really gave oxides, but it gave the metal in 7. It was off by a mean 122 K (23% of the absolute temperature; +89 K with its sign) in 11 lowest reported temperatures of growth, most of all on the nitrides, against 79 K for guessing their median. In 11 temperatures of decomposition, many only bounds and none on Cu or Ni, it was off by 264 K (51%; +264 K), or 135 K (26%; +84 K) with graphite, against 66 K. Those figures count as 650 °C the 2 that didn't grow below that, and the 7 that didn't decompose (1 with graphite)."], "members": [{"member": "NiAl(100)", "note": "Perhaps lower in rev-vdW-DF2, r²SCAN+rVV10, optB88-vdW and RPBE. With shared crowding, 373 K. Any metal from the precursor by itself grows at this compound face's rates, though it would soon cover the face, so such growth may be false. The precursor's carbon has no sink in the model's main runs, so any that stays shuts the face, and limits the growth by assumption. A lack of deposition by the precursor alone, or a window's upper end, is therefore no sign that it's stable. In the other limit, if its carbon can also become graphite with no barrier, which may be too easy, the precursor alone first goes on depositing at 575 °C in rev-vdW-DF2. Only bare C atoms and chains become graphite, so any other fragments can jam the face, and delay that by over 100 K. Near or below the simulated amounts of C*, DFT's layers rebuild the face or react, so their saturation is unsure, and a real face may go on reacting.", "rev-vdW-DF2": 323.0, "r²SCAN+rVV10": 323.0, "optB88-vdW": 323.0, "RPBE": 323.0}, {"member": "NiAl(110)", "note": "None up to 923 K in RPBE. Perhaps lower in rev-vdW-DF2, r²SCAN+rVV10 and optB88-vdW. Any metal from the precursor by itself grows at this compound face's rates, though it would soon cover the face, so such growth may be false. The precursor's carbon has no sink in the model's main runs, so any that stays shuts the face, and limits the growth by assumption. A lack of deposition by the precursor alone, or a window's upper end, is therefore no sign that it's stable. In the other limit, if its carbon can also become graphite with no barrier, which may be too easy, the precursor alone first goes on depositing at 150 °C in rev-vdW-DF2. Only bare C atoms and chains become graphite, so any other fragments can jam the face, and delay that by over 100 K.", "rev-vdW-DF2": 323.0, "r²SCAN+rVV10": 323.0, "optB88-vdW": 323.0}, {"member": "Ni₂Al₃(10-11)", "note": "Perhaps lower in rev-vdW-DF2, r²SCAN+rVV10 and optB88-vdW. Any metal from the precursor by itself grows at this compound face's rates, though it would soon cover the face, so such growth may be false. As the precursor lands, a ligand already lets go of much of its hold on the metal, so its binding includes that, and its first barriers aren't those of the whole molecule. Whether a search finds such a form is partly chance, and can make similar precursors' binding differ by over 2 eV. The precursor's carbon has no sink in the model's main runs, so any that stays shuts the face, and limits the growth by assumption. A lack of deposition by the precursor alone, or a window's upper end, is therefore no sign that it's stable. In the other limit, if its carbon can also become graphite with no barrier, which may be too easy, the precursor alone first goes on depositing at 375 °C in rev-vdW-DF2. Only bare C atoms and chains become graphite, so any other fragments can jam the face, and delay that by over 100 K.", "rev-vdW-DF2": 323.0, "r²SCAN+rVV10": 323.0, "optB88-vdW": 323.0, "RPBE": 373.0}], "agreement": {"margin": 25.0, "all methods but RPBE": {"on_each_member's_sign": {"agree": 3, "disagree": 0}, "on_each_pair's_order": {"agree": 0, "disagree": 0, "too_close_to_tell": 3}}, "all methods": {"on_each_member's_sign": {"agree": 3, "disagree": 0}, "on_each_pair's_order": {"agree": 0, "disagree": 0, "too_close_to_tell": 3}}, "r²SCAN+rVV10 against rev-vdW-DF2": {"on_each_member's_sign": {"agree": 3, "disagree": 0}, "on_each_pair's_order": {"agree": 0, "disagree": 0, "too_close_to_tell": 3}, "mean_difference": 0.0, "mean_absolute_difference_as_percent_of_the_mean_size": 0.0, "mean_absolute_difference_in_changes_between_members_as_percent_of_their_mean_size": null}, "optB88-vdW against rev-vdW-DF2": {"on_each_member's_sign": {"agree": 3, "disagree": 0}, "on_each_pair's_order": {"agree": 0, "disagree": 0, "too_close_to_tell": 3}, "mean_difference": 0.0, "mean_absolute_difference_as_percent_of_the_mean_size": 0.0, "mean_absolute_difference_in_changes_between_members_as_percent_of_their_mean_size": null}, "RPBE against rev-vdW-DF2": {"on_each_member's_sign": {"agree": 2, "disagree": 0}, "on_each_pair's_order": {"agree": 0, "disagree": 0, "too_close_to_tell": 1}, "mean_difference": 25.0, "mean_absolute_difference_as_percent_of_the_mean_size": 7.7, "mean_absolute_difference_in_changes_between_members_as_percent_of_their_mean_size": null}}}, {"quantity": "the lowest temperature at which the precursor by itself goes on depositing if its carbon can also become graphite with no barrier, in K", "methods_and_checks": ["Our own mean-field simulations of thermal ALD on one face of the film, every 25 °C from 50 to 650 °C, with rate constants from plane-wave DFT: rev-vdW-DF2's structures and vibrations, and each functional's single points. Doses are 10 Pa of the precursor for 2 s and 100 Pa of each co-reactant for 10 s. optB88-vdW is close kin to rev-vdW-DF2, and RPBE has no dispersion, which can give a molecule a false barrier to landing. The model has only the film's own surface and buries free carbon only where a quantity says so, so it can miss the decomposition that ends a real window. It assumes that by-products never return, so that an uphill cycle can run, that a dose of Si or B limits itself, and that just one layer of a compound film can react in a cycle, and mixes freely. It also assumes that H and a co-reactant's own species don't crowd the precursor's, though in DFT's layers they do. Many windows rest on that, so a note gives rev-vdW-DF2's value with shared crowding where it differs. Each cycle has its own list of steps, whose choice can change a carbon-bearing precursor's growth hundreds of times, and decide whether there is any. A full layer can jam, since a step's products need their whole size in it, which can give a false lack of growth. Growth can be very sensitive to those sizes: making one residue 7% smaller cut one cycle's a hundredfold, and giving fragments that differ only in H their own sizes, in place of one, moved some onsets by over 200 K, in several functionals alike. Growth counts as the film's where it's near its composition, the precursor doesn't go on depositing with its residues, and no one foreign solid stays favoured, with over one atom a nm² of its foreign elements on the face, through all the doses (in unlimited growth, the precursor's) of the last cycle, or of most of the last ones where they swing. One usually is after some dose, so a real film may be impure. Growth doesn't count as self-limited where a longer dose of the precursor, or of a co-reactant with Al or Zn, was found to raise the deposit steeply, to several layers. All four functionals put every checked deposition from a halide, a carbonyl or RuO4 too far uphill, by about half of its enthalpy's mean size, so a lack of growth, or etching, may be false even where they agree. This model missed our pass mark against published processes (70% of each outcome right, and temperatures within 50 K, better than guessing their median and 75% in order). So did an earlier version, whose cases guided its changes. It ran at its own doses, on flat faces, and is fitted to no case, but wasn't built blind to any. Growth counted, self-limited or not, at any temperature that the paper tried, unless one foreign solid stayed favoured. The figures are rev-vdW-DF2's. Its new cases are too few for a pass. Of 6 processes that grew the metal, it grew it in 3, but all of those are just old cases with one more dose. In 6 that grew an oxide or a nitride, it grew no metal, but nothing else either. For 7 precursors, its temperatures of decomposition were a mean 219 K from the published ones (42% of the absolute temperature; +162 K with its sign), or 120 K (23%; +40 K) if their carbon can become graphite, against 85 K for guessing their median. Many of the published ones are only upper bounds, and one is disputed. On the old cases, which are no test of the changes, it grew the metal in 19 of the 24 that did (RPBE in 4, and rev-vdW-DF2 in 2 if every adsorbate crowds every other), and wrongly in 3 of the 11 that didn't. It was off by 78 K (16%; +58 K) in 18 lowest reported temperatures of growth, against 47 K for guessing, and by 267 K (50%; +255 K) in 8 of decomposition, or 126 K (24%; +37 K) with graphite, against 86 K. Temperatures outside 50 to 650 °C count as those ends, and without graphite 9 of the 15 precursors didn't decompose below 650 °C. Most of the processes that grew the metal burn the ligands of Ru, Rh or Ir, and none confirms the model's growth from a chloride, or of a silicide or an aluminide. The model also missed our pass mark on published processes for Co, Cu, Ni, Pt, W and four nitrides, with no silicide or aluminide among them. They were listed beforehand, but the model was then changed after runs on closely related cycles, and a few weren't calculated. In rev-vdW-DF2 it grew the metal in 13 of 15 that did (7 if every adsorbate crowds every other, and 4 in RPBE), though two of those were only a Cu precursor's own decomposition. The count stayed at 13 until more of nitrogen's steps were added, which made it 14, but that came after these results had been seen, so the gain is no test. It grew the metal in just 2 of 12 more that had been set aside as poorer tests. It grew a conducting nitride in 2 of 10 that did, and only from 450 °C. Of 28 that gave an oxide, another nitride or nothing, it wrongly grew the conductor in 11 (4 with that crowding), and nothing in 14. With O₂ or O₃ as the only co-reactant, all 12 processes of Co, Cu, Ni and W really gave oxides, but it gave the metal in 7. It was off by a mean 122 K (23% of the absolute temperature; +89 K with its sign) in 11 lowest reported temperatures of growth, most of all on the nitrides, against 79 K for guessing their median. In 11 temperatures of decomposition, many only bounds and none on Cu or Ni, it was off by 264 K (51%; +264 K), or 135 K (26%; +84 K) with graphite, against 66 K. Those figures count as 650 °C the 2 that didn't grow below that, and the 7 that didn't decompose (1 with graphite)."], "members": [{"member": "NiAl(100)", "note": "With shared crowding, 823 K. Any metal from the precursor by itself grows at this compound face's rates, though it would soon cover the face, so such growth may be false. The precursor's carbon has no sink in the model's main runs, so any that stays shuts the face, and limits the growth by assumption. A lack of deposition by the precursor alone, or a window's upper end, is therefore no sign that it's stable. In the other limit, if its carbon can also become graphite with no barrier, which may be too easy, the precursor alone first goes on depositing at 575 °C in rev-vdW-DF2. Only bare C atoms and chains become graphite, so any other fragments can jam the face, and delay that by over 100 K. Near or below the simulated amounts of C*, DFT's layers rebuild the face or react, so their saturation is unsure, and a real face may go on reacting.", "rev-vdW-DF2": 848.0, "r²SCAN+rVV10": 923.0, "optB88-vdW": 848.0, "RPBE": 873.0}, {"member": "NiAl(110)", "note": "No temperature can be given in RPBE. With shared crowding, 448 K. Any metal from the precursor by itself grows at this compound face's rates, though it would soon cover the face, so such growth may be false. The precursor's carbon has no sink in the model's main runs, so any that stays shuts the face, and limits the growth by assumption. A lack of deposition by the precursor alone, or a window's upper end, is therefore no sign that it's stable. In the other limit, if its carbon can also become graphite with no barrier, which may be too easy, the precursor alone first goes on depositing at 150 °C in rev-vdW-DF2. Only bare C atoms and chains become graphite, so any other fragments can jam the face, and delay that by over 100 K.", "rev-vdW-DF2": 423.0, "r²SCAN+rVV10": 423.0, "optB88-vdW": 448.0}, {"member": "Ni₂Al₃(10-11)", "note": "Any metal from the precursor by itself grows at this compound face's rates, though it would soon cover the face, so such growth may be false. As the precursor lands, a ligand already lets go of much of its hold on the metal, so its binding includes that, and its first barriers aren't those of the whole molecule. Whether a search finds such a form is partly chance, and can make similar precursors' binding differ by over 2 eV. The precursor's carbon has no sink in the model's main runs, so any that stays shuts the face, and limits the growth by assumption. A lack of deposition by the precursor alone, or a window's upper end, is therefore no sign that it's stable. In the other limit, if its carbon can also become graphite with no barrier, which may be too easy, the precursor alone first goes on depositing at 375 °C in rev-vdW-DF2. Only bare C atoms and chains become graphite, so any other fragments can jam the face, and delay that by over 100 K.", "rev-vdW-DF2": 648.0, "r²SCAN+rVV10": 698.0, "optB88-vdW": 673.0, "RPBE": 673.0}], "agreement": {"margin": 25.0, "all methods but RPBE": {"on_each_member's_sign": {"agree": 3, "disagree": 0}, "on_each_pair's_order": {"agree": 3, "disagree": 0}}, "all methods": {"on_each_member's_sign": {"agree": 3, "disagree": 0}, "on_each_pair's_order": {"agree": 3, "disagree": 0}}, "r²SCAN+rVV10 against rev-vdW-DF2": {"on_each_member's_sign": {"agree": 3, "disagree": 0}, "on_each_pair's_order": {"agree": 3, "disagree": 0}, "mean_difference": 41.7, "mean_absolute_difference_as_percent_of_the_mean_size": 6.5, "mean_absolute_difference_in_changes_between_members_as_percent_of_their_mean_size": 17.6}, "optB88-vdW against rev-vdW-DF2": {"on_each_member's_sign": {"agree": 3, "disagree": 0}, "on_each_pair's_order": {"agree": 3, "disagree": 0}, "mean_difference": 16.7, "mean_absolute_difference_as_percent_of_the_mean_size": 2.6, "mean_absolute_difference_in_changes_between_members_as_percent_of_their_mean_size": 5.9}, "RPBE against rev-vdW-DF2": {"on_each_member's_sign": {"agree": 2, "disagree": 0}, "on_each_pair's_order": {"agree": 1, "disagree": 0}, "mean_difference": 25.0, "mean_absolute_difference_as_percent_of_the_mean_size": 3.3, "mean_absolute_difference_in_changes_between_members_as_percent_of_their_mean_size": 0.0}}}, {"quantity": "the width of the film's window of self-limited growth up to 400 °C, in K (25 for each temperature in it)", "methods_and_checks": ["Our own mean-field simulations of thermal ALD on one face of the film, every 25 °C from 50 to 650 °C, with rate constants from plane-wave DFT: rev-vdW-DF2's structures and vibrations, and each functional's single points. Doses are 10 Pa of the precursor for 2 s and 100 Pa of each co-reactant for 10 s. optB88-vdW is close kin to rev-vdW-DF2, and RPBE has no dispersion, which can give a molecule a false barrier to landing. The model has only the film's own surface and buries free carbon only where a quantity says so, so it can miss the decomposition that ends a real window. It assumes that by-products never return, so that an uphill cycle can run, that a dose of Si or B limits itself, and that just one layer of a compound film can react in a cycle, and mixes freely. It also assumes that H and a co-reactant's own species don't crowd the precursor's, though in DFT's layers they do. Many windows rest on that, so a note gives rev-vdW-DF2's value with shared crowding where it differs. Each cycle has its own list of steps, whose choice can change a carbon-bearing precursor's growth hundreds of times, and decide whether there is any. A full layer can jam, since a step's products need their whole size in it, which can give a false lack of growth. Growth can be very sensitive to those sizes: making one residue 7% smaller cut one cycle's a hundredfold, and giving fragments that differ only in H their own sizes, in place of one, moved some onsets by over 200 K, in several functionals alike. Growth counts as the film's where it's near its composition, the precursor doesn't go on depositing with its residues, and no one foreign solid stays favoured, with over one atom a nm² of its foreign elements on the face, through all the doses (in unlimited growth, the precursor's) of the last cycle, or of most of the last ones where they swing. One usually is after some dose, so a real film may be impure. Growth doesn't count as self-limited where a longer dose of the precursor, or of a co-reactant with Al or Zn, was found to raise the deposit steeply, to several layers. All four functionals put every checked deposition from a halide, a carbonyl or RuO4 too far uphill, by about half of its enthalpy's mean size, so a lack of growth, or etching, may be false even where they agree. This model missed our pass mark against published processes (70% of each outcome right, and temperatures within 50 K, better than guessing their median and 75% in order). So did an earlier version, whose cases guided its changes. It ran at its own doses, on flat faces, and is fitted to no case, but wasn't built blind to any. Growth counted, self-limited or not, at any temperature that the paper tried, unless one foreign solid stayed favoured. The figures are rev-vdW-DF2's. Its new cases are too few for a pass. Of 6 processes that grew the metal, it grew it in 3, but all of those are just old cases with one more dose. In 6 that grew an oxide or a nitride, it grew no metal, but nothing else either. For 7 precursors, its temperatures of decomposition were a mean 219 K from the published ones (42% of the absolute temperature; +162 K with its sign), or 120 K (23%; +40 K) if their carbon can become graphite, against 85 K for guessing their median. Many of the published ones are only upper bounds, and one is disputed. On the old cases, which are no test of the changes, it grew the metal in 19 of the 24 that did (RPBE in 4, and rev-vdW-DF2 in 2 if every adsorbate crowds every other), and wrongly in 3 of the 11 that didn't. It was off by 78 K (16%; +58 K) in 18 lowest reported temperatures of growth, against 47 K for guessing, and by 267 K (50%; +255 K) in 8 of decomposition, or 126 K (24%; +37 K) with graphite, against 86 K. Temperatures outside 50 to 650 °C count as those ends, and without graphite 9 of the 15 precursors didn't decompose below 650 °C. Most of the processes that grew the metal burn the ligands of Ru, Rh or Ir, and none confirms the model's growth from a chloride, or of a silicide or an aluminide. The model also missed our pass mark on published processes for Co, Cu, Ni, Pt, W and four nitrides, with no silicide or aluminide among them. They were listed beforehand, but the model was then changed after runs on closely related cycles, and a few weren't calculated. In rev-vdW-DF2 it grew the metal in 13 of 15 that did (7 if every adsorbate crowds every other, and 4 in RPBE), though two of those were only a Cu precursor's own decomposition. The count stayed at 13 until more of nitrogen's steps were added, which made it 14, but that came after these results had been seen, so the gain is no test. It grew the metal in just 2 of 12 more that had been set aside as poorer tests. It grew a conducting nitride in 2 of 10 that did, and only from 450 °C. Of 28 that gave an oxide, another nitride or nothing, it wrongly grew the conductor in 11 (4 with that crowding), and nothing in 14. With O₂ or O₃ as the only co-reactant, all 12 processes of Co, Cu, Ni and W really gave oxides, but it gave the metal in 7. It was off by a mean 122 K (23% of the absolute temperature; +89 K with its sign) in 11 lowest reported temperatures of growth, most of all on the nitrides, against 79 K for guessing their median. In 11 temperatures of decomposition, many only bounds and none on Cu or Ni, it was off by 264 K (51%; +264 K), or 135 K (26%; +84 K) with graphite, against 66 K. Those figures count as 650 °C the 2 that didn't grow below that, and the 7 that didn't decompose (1 with graphite)."], "members": [{"member": "NiAl(100)", "note": "With shared crowding, 25 K. Any metal from the precursor by itself grows at this compound face's rates, though it would soon cover the face, so such growth may be false. The precursor's carbon has no sink in the model's main runs, so any that stays shuts the face, and limits the growth by assumption. A lack of deposition by the precursor alone, or a window's upper end, is therefore no sign that it's stable. In the other limit, if its carbon can also become graphite with no barrier, which may be too easy, the precursor alone first goes on depositing at 575 °C in rev-vdW-DF2. Only bare C atoms and chains become graphite, so any other fragments can jam the face, and delay that by over 100 K. Near or below the simulated amounts of C*, DFT's layers rebuild the face or react, so their saturation is unsure, and a real face may go on reacting.", "rev-vdW-DF2": 0.0, "r²SCAN+rVV10": 25.0, "optB88-vdW": 0.0, "RPBE": 0.0}, {"member": "NiAl(110)", "note": "Any metal from the precursor by itself grows at this compound face's rates, though it would soon cover the face, so such growth may be false. The precursor's carbon has no sink in the model's main runs, so any that stays shuts the face, and limits the growth by assumption. A lack of deposition by the precursor alone, or a window's upper end, is therefore no sign that it's stable. In the other limit, if its carbon can also become graphite with no barrier, which may be too easy, the precursor alone first goes on depositing at 150 °C in rev-vdW-DF2. Only bare C atoms and chains become graphite, so any other fragments can jam the face, and delay that by over 100 K. Near or below the simulated amounts of Al(CH3)*, DFT's layers rebuild the face or react, so their saturation is unsure, and a real face may go on reacting.", "rev-vdW-DF2": 0.0, "r²SCAN+rVV10": 0.0, "optB88-vdW": 0.0, "RPBE": 0.0}, {"member": "Ni₂Al₃(10-11)", "note": "Any metal from the precursor by itself grows at this compound face's rates, though it would soon cover the face, so such growth may be false. As the precursor lands, a ligand already lets go of much of its hold on the metal, so its binding includes that, and its first barriers aren't those of the whole molecule. Whether a search finds such a form is partly chance, and can make similar precursors' binding differ by over 2 eV. The precursor's carbon has no sink in the model's main runs, so any that stays shuts the face, and limits the growth by assumption. A lack of deposition by the precursor alone, or a window's upper end, is therefore no sign that it's stable. In the other limit, if its carbon can also become graphite with no barrier, which may be too easy, the precursor alone first goes on depositing at 375 °C in rev-vdW-DF2. Only bare C atoms and chains become graphite, so any other fragments can jam the face, and delay that by over 100 K. In rev-vdW-DF2 at 75 °C a dose converts or removes nearly all of the main solid in the one layer within reach, so with a deeper reach it might go on.", "rev-vdW-DF2": 0.0, "r²SCAN+rVV10": 0.0, "optB88-vdW": 0.0, "RPBE": 0.0}], "agreement": {"margin": 25.0, "all methods but RPBE": {"on_each_member's_sign": {"agree": 0, "disagree": 0, "too_close_to_tell": 3}, "on_each_pair's_order": {"agree": 0, "disagree": 0, "too_close_to_tell": 3}}, "all methods": {"on_each_member's_sign": {"agree": 0, "disagree": 0, "too_close_to_tell": 3}, "on_each_pair's_order": {"agree": 0, "disagree": 0, "too_close_to_tell": 3}}, "r²SCAN+rVV10 against rev-vdW-DF2": {"on_each_member's_sign": {"agree": 0, "disagree": 0, "too_close_to_tell": 3}, "on_each_pair's_order": {"agree": 0, "disagree": 0, "too_close_to_tell": 3}, "mean_difference": 8.33, "mean_absolute_difference_as_percent_of_the_mean_size": null, "mean_absolute_difference_in_changes_between_members_as_percent_of_their_mean_size": null}, "optB88-vdW against rev-vdW-DF2": {"on_each_member's_sign": {"agree": 0, "disagree": 0, "too_close_to_tell": 3}, "on_each_pair's_order": {"agree": 0, "disagree": 0, "too_close_to_tell": 3}, "mean_difference": 0.0, "mean_absolute_difference_as_percent_of_the_mean_size": null, "mean_absolute_difference_in_changes_between_members_as_percent_of_their_mean_size": null}, "RPBE against rev-vdW-DF2": {"on_each_member's_sign": {"agree": 0, "disagree": 0, "too_close_to_tell": 3}, "on_each_pair's_order": {"agree": 0, "disagree": 0, "too_close_to_tell": 3}, "mean_difference": 0.0, "mean_absolute_difference_as_percent_of_the_mean_size": null, "mean_absolute_difference_in_changes_between_members_as_percent_of_their_mean_size": null}}}]}